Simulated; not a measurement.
{"film": "amorphous Ga–Zn oxide (Ga:Zn = 2:1)", "defect": "one Cl in place of an O", "method": "Plane-wave PAW DFT in our DFT code, at the one k-point (¼, ¼, ¼) and at the film's own fixed lattice. r²SCAN found the structures, with the middle of a smooth cutoff at 330 eV in the searches and then at 540 eV. HSE06, DD-PBE0 and HISS are single points at those structures, at 510 eV. DD-PBE0 has 1/ε∞ = 0.313 of exact exchange, by the film's calculated ε∞, and HISS is a double range-separated hybrid. An even number of electrons was relaxed without spin, and then tested for a lower magnetic state in r²SCAN, but not in the hybrids. \"HSE06, relaxed\" is no single point, but has each structure converged again in HSE06. At each charge DFT relaxed starting structures about the site. Where a first round of those gave a form of the wanted sort, with an even number of electrons, a learned potential proposed more. The lowest form of that sort was taken, which needn't be the lowest in the cell. Where hops were searched, it then settled, step by step, into any lower minimum that it reaches with its charge kept, either over less than 0.2 eV or, if that minimum is no hop away, by a way no higher than its lowest hop. The film wasn't annealed about it. At +1 it's the ion Cl⁻ at the chosen O's site, or within 2.5 Å of it. At −1, r²SCAN searched for a form that traps two further electrons on metals, of which one lies within 4.2 Å of that site or of the ion. Where there is none, or the level (+1/−1) lies over the conduction edge, it's a shallow donor as far as this search shows, and any such trap is at most metastable. Its starts had the ion at or beside its site, so that form and level are for an ion that has had no time to diffuse away. Parting into a neutral vacancy and a distant ion is often lower, and is estimated apart, where both were calculated. That adds the vacancy's formation energy to that of the added ion that is its cell's lowest in r²SCAN, with no interaction or barrier. Charge 0 wasn't searched, since all three traps of one electron that we tested gave it to the band in a larger cell. A hop moves the defect by over 1.5 Å, or changes which anions are bonded to each other. It keeps its charge all the way, and in r²SCAN has a barrier back of at least 0.15 eV. Ways on which the charge leaves for a band weren't aimed at, and don't count. A move of under 2.5 Å counts only if the ion both loses a metal and gains one. Changing places with an O was hardly searched. A hop may only cross the void that it's in, and leaving that can take several times as much, so the lowest doesn't show how mobile it is. Its hops were aimed at places between the film's atoms. Most leave its own site vacant, though an O may move in. Those by way of a second vacancy, which may be far lower, weren't searched. A hop's barrier is r²SCAN's highest saddle over the start, with no zero-point energy or correction for images. Where it has several, those within 0.1 eV of that one were tested too, and some lower ones, as where its prefactor is large. Its rate adds the waiting time over any of them that lengthens the wait by a quarter or more in some method. An untested one may still be the slowest. A rate is along that one way, and counts no time in any minimum but the start. A hop's end may fall further. A single hop may be undone, so these aren't the activation energies of diffusion. Rates are from harmonic transition-state theory with quantum modes and no thermal expansion, times Skodje and Truhlar's tunnelling factor for a parabolic barrier. A prefactor is one saddle's rate divided by exp(−barrier/kT), so it includes the zero-point energy, which the barrier leaves out. Every method's rate has r²SCAN's prefactor, in which any other mode within 15 cm⁻¹ of zero counts as 15. A hop is a site's lowest of its sort in r²SCAN, even where the defect would sooner ionise. A site has no value where none of that sort was converged, and may have none where its search suggests a lower one, so those that have one needn't be typical. Nor has it one in a method in which the hop is shallow, with a filled level at its start or a counted saddle over the conduction edge or within 0.3 eV of it. Of a site's hops that end with the same sort of bonds among anions, only the lowest counts, and none does where a lower way was left unjoined. Two sites that lead to one form and hop count once. Each quantity is over the sites that have it in all the methods shown, if there are at least four, and a method that lacks over a fifth of its sites isn't shown. Any groups are by the metals about the defect's anion at the start.", "film's_making": "The film is modelled by 8 cubic, periodic and stoichiometric cells of 168 atoms, with no surface and no hydrogen of their own. A learned potential cooled each from a melt, at 10 K/ps from 1,900 to 700 K, at no pressure. r²SCAN relaxed the cells to zero pressure, though a cube keeps a shear stress of about 1 GPa, and aged them: it put a vacancy (neutral, and +2) or a proton at each O, or a hydride beside each metal atom, relaxed, undid that and relaxed again, and kept any form that was over 0.04 eV lower with no O–O or metal–metal bond. A wider search can still find lower ones. A sputtered or ALD film isn't made so, and its structure may differ.", "known_errors": {"hops": "At 14 sites of seven such defects in two compositions, r²SCAN's search was repeated with about twice the starts and paths. Two, of F and Cl in an O's place, found lower starts and hadn't ended. Of the others' 14 lowest barriers, eight stayed within 0.05 eV, and six fell, by 3 to 23%, so a lower hop is often missed. Converged again in cells four times as large, in r²SCAN at the lower cutoff, 13 barriers moved by 0.06 eV (root mean square; 4% of their mean), and one of them by about 20%. Another, which moves 26 atoms, didn't converge there. At the same structures, 94 r²SCAN barriers, none of them O₂'s, differed in VASP by 0.05 eV (root mean square; 4% of their mean), and the oxide ion's by 9%. Against the RPA at the same structures, 131 barriers of F, Cl, N₂ and the oxide ion differed by 8% in r²SCAN, 4% in HSE06, 5% in DD-PBE0 and 14% in HISS (root mean squares, over their mean of 1.3 eV). These defects' prefactors weren't tested, and nor was the harmonic approximation."}, "lab_check": {"hops": "We know of no measured barrier or rate that is surely this defect's, so these values are unchecked."}, "density_g/cm³": 5.08, "sites": "8 in 8 cells, each an O that was chosen at random, apart from its cell's others", "of_which_are_in_a_lower_form_of_their_cell,_to_which_the_defect_led,_and_needn't_be_typical": 1, "sites_at_which_a_hop_was_found,_by_charge": {"+1": 8}, "the barrier of the lowest hop found at charge +1 (Cl moves to another place), in eV": {"sites": 8, "mean": {"r²SCAN": 1.68, "HSE06": 1.75, "DD-PBE0": 1.82, "HISS": 1.97, "HSE06, relaxed": 1.75}, "standard_deviation": {"r²SCAN": 0.84, "HSE06": 0.87, "DD-PBE0": 0.89, "HISS": 0.97, "HSE06, relaxed": 0.87}, "least": {"r²SCAN": 0.72, "HSE06": 0.75, "DD-PBE0": 0.76, "HISS": 0.78, "HSE06, relaxed": 0.75}, "most": {"r²SCAN": 2.9, "HSE06": 3.0, "DD-PBE0": 3.06, "HISS": 3.3, "HSE06, relaxed": 3.0}}, "log10 of the rate per second of the lowest hop found at charge +1 (Cl moves to another place), at 100 °C": {"sites": 8, "mean": {"r²SCAN": -9.2, "HSE06": -10.2, "DD-PBE0": -11.0, "HISS": -13.1, "HSE06, relaxed": -10.2}, "standard_deviation": {"r²SCAN": 11.6, "HSE06": 12.0, "DD-PBE0": 12.3, "HISS": 13.4, "HSE06, relaxed": 12.0}}, "log10 of the rate per second of the lowest hop found at charge +1 (Cl moves to another place), at 250 °C": {"sites": 8, "mean": {"r²SCAN": -2.8, "HSE06": -3.5, "DD-PBE0": -4.1, "HISS": -5.6, "HSE06, relaxed": -3.5}, "standard_deviation": {"r²SCAN": 8.3, "HSE06": 8.6, "DD-PBE0": 8.8, "HISS": 9.6, "HSE06, relaxed": 8.6}}, "log10 of the rate per second of the lowest hop found at charge +1 (Cl moves to another place), at 400 °C": {"sites": 8, "mean": {"r²SCAN": 0.8, "HSE06": 0.2, "DD-PBE0": -0.3, "HISS": -1.4, "HSE06, relaxed": 0.2}, "standard_deviation": {"r²SCAN": 6.5, "HSE06": 6.8, "DD-PBE0": 6.9, "HISS": 7.6, "HSE06, relaxed": 6.8}}}